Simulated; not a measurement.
{"formula": "Ba10N5Cl4F", "space_group": "R-3m", "property": "orbital make-up of the electronic states", "method": {"name": "r²SCAN+rVV10, with Löwdin's projections of the states", "program": "our DFT code", "known_error": "In our tests on 61 crystals, our DFT code and VASP agreed within 0.05 eV on a centre and 1 point on a share nine times in ten, but another choice of orbitals often changes a share by 10 to 60% of itself, and typically moves a centre by 0.1 eV, or by 0.3 for an early metal's d and 0.7 for a metal's p."}, "notes": ["Our DFT code projects the states on free atoms' orbitals, made orthogonal by Löwdin's method, and our own script averages over energy, so counts and shares are approximate.", "A shell's centre is the mean energy of the middle 80% of its filled states, over all its element's atoms, and its marks are the means around their 10% and 90% points. Its count includes its share of the bonds, so a formally empty shell has one too.", "What a shell has below the lowest energy that is counted, as in the 2s bands of N, O and F, is left out, so its count can be short.", "Energies are from the valence-band top, and states are counted down to −12 eV, or −17 for Ba 5p. A shell may have gaps between its marks, so its centre is a mean and needn't be a level. Weight in a distant band can pull a mark far out, and the centre too.", "The shares of the highest filled and the lowest empty state are means over any states that are degenerate with them. Those within 0.3 eV can differ, since a flatter band nearby can outweigh that state.", "The rest of the states lies in shells that aren't named, such as most elements' outer s, or in no orbital, as between the atoms. Most metals' empty p shells aren't projected on, so their neighbours' counts and shares take in part of that weight.", "The empty d shell of Ba is projected on for the shares, and not for the counts.", "The d shell of Ba is wide enough to take in part of the neighbours' states, so its weight in the filled states can be too high.", "These states are calculated without spin–orbit coupling, which would split Ba 5p.", "The remaining notes are on the crystal's structure and ground state.", "The gap in r²SCAN+rVV10 is typically 20 to 30% too narrow, by our tests."], "values": {"filled_shells": {"Ba 5p": {"electrons_per_atom": 5.9, "centre_eV": -12.57, "lower_mark_eV": -13.6, "upper_mark_eV": -11.6}, "N 2p": {"electrons_per_atom": 4.8, "centre_eV": -0.47, "lower_mark_eV": -0.9, "upper_mark_eV": -0.2}, "Cl 3p": {"electrons_per_atom": 5.7, "centre_eV": -4.71, "lower_mark_eV": -5.1, "upper_mark_eV": -4.3}, "F 2p": {"electrons_per_atom": 5.7, "centre_eV": -5.79, "lower_mark_eV": -5.8, "upper_mark_eV": -5.7}}, "shares_within_0.3_eV_of_the_valence_band_top_percent": {"N 2p": 72, "Ba 5d": 19, "Cl 3p": 1, "the rest": 8}, "shares_within_0.3_eV_of_the_conduction_band_bottom_percent": {"Ba 5d": 96, "N 2p": 1, "the rest": 3}, "shares_of_the_highest_filled_state_percent": {"N 2p": 75, "Ba 5d": 13, "Cl 3p": 3, "the rest": 8}, "shares_of_the_lowest_empty_state_percent": {"Ba 5d": 98, "the rest": 2}}, "structure": {"cell": {"a": 4.055, "c": 110.679}, "sites": [["Ba", "6c", 0, 0, 0.0555], ["Ba", "6c", 0, 0, 0.151], ["Ba", "6c", 0, 0, 0.2512], ["Ba", "6c", 0, 0, 0.3467], ["Ba", "6c", 0, 0, 0.4576], ["N", "3a", 0, 0, 0], ["N", "6c", 0, 0, 0.1957], ["N", "6c", 0, 0, 0.4021], ["Cl", "6c", 0, 0, 0.1032], ["Cl", "6c", 0, 0, 0.2989], ["F", "3b", 0, 0, 0.5]], "relaxed_in": "r²SCAN+rVV10", "starting_structure": "a guess, made by putting other elements into another crystal's structure, and relaxing or resizing it with learned potentials"}, "ground_state": {"method": "r²SCAN+rVV10", "program": "our DFT code", "energy_above_hull_meV_per_atom": 1, "magnetic_order": "none"}, "notes_on_the_results": {"notes": ["The highest energy at which Ba 5p holds most of the states is −12.06 eV, and the next band begins 1.45 eV above that."]}, "run_times": {"this_property": ["Our DFT code, r²SCAN+rVV10 single point with density of states, 2 runs (20 atoms, 7×7×7 k-mesh, 16×16×16 k-mesh for the density of states): 2.1 to 2.3 min each on 16 vCPUs (AMD EPYC).", "Of these, the runs added for the analysis of the shells (methods run: r²SCAN+rVV10) used 33 vCPU-minutes.", "Of these, the runs added for the analysis of the band edges (methods run: r²SCAN+rVV10) used 37 vCPU-minutes.", "A calculation may also rest on runs that weren't added for it."]}}